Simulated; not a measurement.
{"formula": "Ba2Zn5In", "space_group": "Cmcm", "property": "plasma frequency and Fermi velocity", "method": {"name": "r²SCAN", "program": "The DFT code and BoltzTraP2 26.3.1", "known_error": "In our tests on 28 metals, its plasma frequencies missed the measured ones by 13% in the median and were mostly too high, most of all in the magnets Fe and FeSn, at 1.7 and 2.6 times the measured."}, "notes": ["BoltzTraP2 interpolated the bands from 1672 irreducible k-points. The sums over the Fermi surface are at 300 K, without spin–orbit coupling. The plasma frequency is Drude's, unscreened. All electrons are taken to have one mean free path λ, which isn't calculated. Correlations that make electrons heavier are left out."], "structure": {"cell": {"a": 4.624, "b": 18.319, "c": 9.614}, "sites": [["Ba", "4a", 0, 0, 0], ["Ba", "4c", 0, 0.2156, 0.25], ["Zn", "4c", 0, 0.4057, 0.25], ["Zn", "8f", 0, 0.1693, 0.6139], ["Zn", "8f", 0, 0.3527, 0.5023], ["In", "4c", 0, 0.5651, 0.25]], "relaxed_in": "r²SCAN", "starting_structure": "a guess, made by putting other elements into a known structure and scaling its cell"}, "values": {"plasma_frequency_eV": 2.91, "rms_fermi_velocity_1e5_m_per_s": 3.25, "resistivity_times_mean_free_path_1e-16_ohm_m2": 21.8, "lowest_plasma_frequency_eV": 2.39, "highest_plasma_frequency_eV": 3.5, "resistivity_times_mean_free_path_along_best_axis_1e-16_ohm_m2": 15.3, "resistivity_times_mean_free_path_along_worst_axis_1e-16_ohm_m2": 30.7}, "ground_state": {"method": "r²SCAN", "program": "dft", "energy_above_hull_meV_per_atom": 112, "magnetic_order": "none"}, "notes_on_the_results": {"notes": ["The plasma frequency is 3.50 eV along a, 2.73 along c and 2.39 along b, with a root mean square of 2.91. On their own k-mesh, these sums have 0.78 states per eV and atom at the Fermi level.", "The resistivity times λ is 15.3 × 10⁻¹⁶ Ω m² along a, 25.3 along c and 30.7 along b, with a harmonic mean of 21.8."]}, "run_times": {"this_property": ["r²SCAN single point with band energies, 9 runs (16 atoms, 108 k-points): from 21 s (bands at 120 k-points) to 2.4 min (bands at 1,672 k-points) on 16 vCPUs, summing to 7.7 min.", "BoltzTraP2, band interpolation and Boltzmann transport, 5 runs (16 atoms, 11 bands): from 3 s (45 irreducible k-points) to 13 s (1,672 irreducible k-points) on 4 vCPUs (AMD EPYC), summing to 27 s.", "Together these used 2.1 vCPU-hours."]}}